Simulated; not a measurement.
{"material": "F-43m InSb(110) on F-43m BeSe(110)", "family": "junctions of semiconductors and insulators", "design": {"substrate": "BeSe", "film": "InSb", "fit": 1}, "method": "One abrupt interface between two stoichiometric slabs in vacuum, at 0 K, with the film strained to the substrate. Indices are on the axes of each space group's standard setting. Each crystal was relaxed beforehand in r²SCAN+rVV10 in VASP. The learned potential PET-MAD ranked its faces and endings, and with D3 chose the arrangement, and but for magnetic metals and some other magnets set the film's thinning and inner displacements and each slab's far face, which DFT holds as they are. r²SCAN+rVV10 in our DFT code (PAW, 480 eV, dipole correction) relaxed up to 6 Å on each side of the interface, and the same atoms of each slab alone, for up to three pairs of endings. The values are those of the pair with the highest work of separation less the cost of its two cuts, which is the potential's less what the bare slabs gain in DFT. Band edges are those of the unstrained bulk crystals in HSE06, plus any spin–orbit shift from r²SCAN in VASP, lined up by the atoms' potentials in each slab's middle, and followed to the interface along any field there.", "check_against_measurements": {"summary": "The valence offsets were compared with published measurements on 103 pairs, whatever face was measured, and the conduction offsets on 40, many of them derived from measured gaps. They were 0.91 and 0.93 eV off (root mean square). Half of the valence offsets were within 0.38 eV, but 19 missed by over 1 eV, and the worst by 3.9 eV. Sorted afterwards, those with a face that is said to be made neutral by a partly filled plane, or with a warning of a field, did no better than predicting no change, and those with a gap of over 6 eV were about 1.2 eV off. The work and the dipole are unchecked. About a fifth of the library was added after this comparison: most of its magnets, ordered alloys and semimetals, every crystal of over 24 atoms, and those with Pr, Nd or a noble gas.", "properties": {"valence offset": {"bar": "missed, with a mean error in a change of 0.92 eV, against a bar of 0.35 and 1.76 for predicting no change", "least_change_taken_as_resolved": "0.95 eV"}, "conduction offset": {"bar": "missed, with a mean error in a change of 0.70 eV, against a bar of 0.35 and 1.42 for predicting no change", "least_change_taken_as_resolved": "0.95 eV"}}}, "known_limit": "Our DFT code often warns that a k-mesh, which is shifted off Γ, lacks the crystal's symmetry. For 107 bulk crystals with that warning, the HSE06 gaps were within 0.1 eV of VASP's. Its effect on the slabs is untested.", "warnings": ["Nothing tests how far the two crystals would react in time, or whether this interface could be grown. Other faces, endings or oxygen contents can give very different values."], "caution": "Some of these results are doubtful; see the notes after them.", "substrate": {"formula": "BeSe", "space_group": "F-43m", "lattice_lengths_A": [5.156, 5.156, 5.156], "face": "(110)", "cells_in_the_ending": 1, "outer_planes_before_relaxing": "BeSe, BeSe at 1.8 Å", "on_the_relaxed_bare_face": "each element's outermost atom lies at a depth of 0.0 Å for Se and 0.5 Å for Be", "hse06_gap_eV": 3.34, "r2scan_rvv10_gap_without_spin_orbit_coupling_eV": 3.06, "spin_orbit_coupling_included": true, "bare_ionisation_energy_eV": 6.39, "bare_electron_affinity_eV": 3.05}, "film": {"formula": "InSb", "space_group": "F-43m", "lattice_lengths_A": [6.528, 6.528, 6.528], "face": "(110)", "cells_in_the_ending": 1, "outer_planes_before_relaxing": "InSb, InSb at 2.3 Å", "on_the_relaxed_bare_face": "each element's outermost atom lies at a depth of 0.0 Å for Sb and 0.9 Å for In", "note": "The lattice lengths are the unstrained crystal's, and the bare levels the strained film's.", "hse06_gap_eV": 0.09, "r2scan_rvv10_gap_without_spin_orbit_coupling_eV": 0.09, "spin_orbit_coupling_included": true, "bare_ionisation_energy_eV": 4.48, "bare_electron_affinity_eV": 4.39}, "fit": "2 cells of InSb(110) on 3 of BeSe(110), with [001] along [1-1-2], in 56.4 Å² and 100 atoms; the film is strained by −3.3% and −3.3% in the plane and +2.8% along its normal", "values": {"valence_offset_eV": 1.78, "conduction_offset_eV": -1.47, "work_of_separation_J_per_m2": 0.19, "shortest_distance_across_A": 3.49, "interface_dipole_eV": -0.13, "alignment": "straddling (type I), with the lower conduction edge in InSb and the higher valence edge in InSb"}, "standard_errors": {}, "definitions": {"valence_offset_eV": "The film's valence edge less the substrate's.", "conduction_offset_eV": "The film's conduction edge less the substrate's.", "work_of_separation_J_per_m2": "The energy to part the interface into two relaxed slabs, with the film still strained.", "shortest_distance_across_A": "The shortest distance between an atom of the substrate and one of the film.", "interface_dipole_eV": "How far joining raises the film's levels against the substrate's, from where a common vacuum level puts them."}, "search": ["the learned potential PET-MAD, with D3's dispersion, relaxed 32 placings, and has a work of separation of 0.19 J/m² for this one", "BeSe ends, before relaxing and in one cell of its face, in BeSe, BeSe at 1.8 Å", "InSb ends, before relaxing and in one cell of its face, in InSb, InSb at 2.3 Å"], "other_endings": [], "bonding": "shortest distance across 3.49 Å (Sb–Be, the film's atom first); contacts within 1.17 times their covalent radii and 0.7 Å of both atoms' shortest: none", "structure": {"cell_A": [[3.645, 5.156, 0.0], [-7.291, 5.156, 0.0], [0.0, 0.0, 56.0]], "symbols": "Be Se Be Se Be Se Be Se Be Se Be Se Be Se Be Se Be Se Be Se Be Se Be Se Be Se Be Se Be Se Be Se Be Se Be Se Be Se Be Se Be Se Be Se Be Se Be Se Be Se Be Se Be Se Be Se Be Se Be Se In Sb In Sb In Sb In Sb In Sb In Sb In Sb In Sb In Sb In Sb In Sb In Sb In Sb In Sb In Sb In Sb In Sb In Sb In Sb In Sb", "substrate_atoms": 60, "positions_from_the_learned_potential_A": [[-1.82, 7.36, 7.79], [-3.64, 6.36, 7.24], [-3.64, 5.17, 9.12], [-5.47, 3.87, 9.18], [-1.82, 7.73, 11.01], [-3.64, 6.44, 10.98], [-3.65, 5.16, 12.81], [-5.47, 3.87, 12.81], [-1.82, 7.73, 14.63], [-3.65, 6.44, 14.63], [-3.65, 5.16, 16.45], [-5.47, 3.87, 16.45], [-1.82, 7.73, 18.27], [-3.65, 6.44, 18.27], [-3.65, 5.15, 20.07], [-1.83, 9.01, 20.1], [-1.84, 7.74, 21.97], [-3.66, 6.44, 21.92], [-3.67, 4.82, 23.35], [-1.84, 8.92, 23.86], [-5.47, 7.36, 7.79], [0.0, 1.21, 7.24], [0.0, 0.01, 9.12], [1.82, 3.87, 9.18], [-5.47, 7.73, 11.01], [0.0, 1.28, 10.98], [-7.29, 5.16, 12.81], [1.82, 3.87, 12.81], [1.82, 2.58, 14.63], [0.0, 1.29, 14.63], [0.0, 0.0, 16.45], [1.82, 3.87, 16.45], [-5.47, 7.73, 18.27], [0.0, 1.29, 18.27], [-3.64, 10.31, 20.07], [1.82, 3.86, 20.1], [1.83, 2.59, 21.95], [0.0, 1.3, 21.9], [-3.63, 9.96, 23.29], [1.83, 3.82, 23.82], [-1.82, 2.21, 7.79], [0.0, 6.36, 7.24], [0.0, 5.17, 9.12], [-1.82, 3.87, 9.18], [-1.82, 2.57, 11.01], [0.0, 6.44, 10.98], [0.0, 5.16, 12.81], [-1.82, 3.87, 12.81], [-1.82, 2.58, 14.63], [0.0, 6.44, 14.63], [0.0, 5.16, 16.45], [-1.82, 3.87, 16.45], [-1.82, 2.58, 18.27], [0.0, 6.44, 18.27], [-0.0, 5.16, 20.07], [-1.83, 3.86, 20.09], [-1.83, 2.59, 21.94], [-0.01, 6.46, 21.89], [-0.01, 4.8, 23.26], [-1.83, 3.79, 23.8], [-4.7, 4.24, 47.92], [-0.05, 6.95, 48.76], [-0.73, 5.97, 46.17], [-3.52, 5.9, 46.05], [-4.42, 4.63, 43.72], [0.1, 7.15, 43.73], [-0.77, 5.92, 41.35], [-3.55, 5.86, 41.35], [-4.42, 4.63, 38.98], [0.1, 7.15, 38.98], [-0.77, 5.92, 36.61], [-3.55, 5.86, 36.61], [-4.42, 4.63, 34.24], [0.1, 7.15, 34.24], [-0.77, 5.92, 31.86], [-3.55, 5.86, 31.86], [-4.34, 4.71, 29.36], [0.12, 7.2, 29.55], [-1.03, 5.53, 27.64], [-3.64, 5.74, 26.79], [-1.06, 1.66, 47.92], [-3.69, 9.53, 48.76], [-4.38, 8.55, 46.17], [0.13, 3.32, 46.05], [-0.77, 2.05, 43.72], [-3.55, 9.73, 43.73], [-4.42, 8.5, 41.35], [0.1, 3.28, 41.35], [-0.77, 2.05, 38.98], [-3.55, 9.73, 38.98], [-4.42, 8.5, 36.61], [0.1, 3.28, 36.61], [-0.77, 2.05, 34.24], [-3.55, 9.73, 34.24], [-4.42, 8.5, 31.86], [0.1, 3.28, 31.86], [-0.74, 2.11, 29.44], [-3.49, 9.78, 29.56], [-4.67, 8.15, 27.66], [-0.03, 3.05, 26.9]], "relaxed_positions_A": [[-1.82, 7.36, 7.79], [-3.64, 6.36, 7.24], [-3.64, 5.17, 9.12], [-5.47, 3.87, 9.18], [-1.82, 7.73, 11.01], [-3.64, 6.44, 10.98], [-3.65, 5.16, 12.81], [-5.47, 3.87, 12.81], [-1.82, 7.73, 14.63], [-3.65, 6.44, 14.63], [-3.65, 5.16, 16.45], [-5.47, 3.87, 16.45], [-1.82, 7.73, 18.27], [-3.65, 6.44, 18.27], [-3.65, 5.15, 20.09], [-1.83, 9.01, 20.1], [-1.85, 7.74, 21.98], [-3.66, 6.44, 21.93], [-3.68, 4.85, 23.42], [-1.85, 8.93, 23.85], [-5.47, 7.36, 7.79], [0.0, 1.21, 7.24], [0.0, 0.01, 9.12], [1.82, 3.87, 9.18], [-5.47, 7.73, 11.01], [0.0, 1.28, 10.98], [-7.29, 5.16, 12.81], [1.82, 3.87, 12.81], [1.82, 2.58, 14.63], [0.0, 1.29, 14.63], [0.0, 0.0, 16.45], [1.82, 3.87, 16.45], [-5.47, 7.73, 18.27], [0.0, 1.29, 18.27], [-3.65, 10.31, 20.08], [1.82, 3.86, 20.1], [1.83, 2.59, 21.96], [-0.0, 1.31, 21.9], [-3.64, 9.98, 23.3], [1.82, 3.82, 23.82], [-1.82, 2.21, 7.79], [0.0, 6.36, 7.24], [0.0, 5.17, 9.12], [-1.82, 3.87, 9.18], [-1.82, 2.57, 11.01], [0.0, 6.44, 10.98], [0.0, 5.16, 12.81], [-1.82, 3.87, 12.81], [-1.82, 2.58, 14.63], [0.0, 6.44, 14.63], [0.0, 5.16, 16.45], [-1.82, 3.87, 16.45], [-1.82, 2.58, 18.27], [0.0, 6.44, 18.27], [-0.01, 5.15, 20.07], [-1.83, 3.86, 20.09], [-1.83, 2.59, 21.95], [-0.01, 6.46, 21.9], [-0.02, 4.81, 23.29], [-1.84, 3.79, 23.81], [-4.68, 4.24, 47.95], [-0.03, 6.95, 48.79], [-0.71, 5.97, 46.2], [-3.5, 5.89, 46.07], [-4.4, 4.63, 43.75], [0.12, 7.15, 43.75], [-0.75, 5.92, 41.38], [-3.53, 5.86, 41.38], [-4.4, 4.63, 39.01], [0.12, 7.15, 39.01], [-0.75, 5.92, 36.63], [-3.53, 5.86, 36.64], [-4.4, 4.63, 34.26], [0.12, 7.15, 34.26], [-0.75, 5.92, 31.89], [-3.53, 5.86, 31.89], [-4.33, 4.72, 29.38], [0.13, 7.19, 29.56], [-0.99, 5.5, 27.66], [-3.62, 5.73, 26.79], [-1.04, 1.66, 47.95], [-3.67, 9.53, 48.79], [-4.35, 8.55, 46.2], [0.15, 3.32, 46.07], [-0.75, 2.05, 43.75], [-3.53, 9.72, 43.75], [-4.4, 8.49, 41.38], [0.12, 3.28, 41.38], [-0.75, 2.05, 39.01], [-3.53, 9.72, 39.01], [-4.4, 8.49, 36.63], [0.12, 3.28, 36.64], [-0.75, 2.05, 34.26], [-3.53, 9.72, 34.26], [-4.4, 8.49, 31.89], [0.12, 3.28, 31.89], [-0.73, 2.11, 29.47], [-3.47, 9.79, 29.58], [-4.65, 8.15, 27.68], [-0.02, 3.01, 26.9]], "largest_force_eV_per_A": 0.021}, "notes_on_the_results": {"warnings": ["r²SCAN inverts InSb's bands, at least with spin–orbit coupling, so its shifts are those of its p and s levels at Γ, which were told apart once beforehand. Its edges are less sure for that."]}, "run_times": ["structure search with the learned potential PET-MAD and D3 (100 atoms): 201 s on 16 vCPUs (AMD EPYC).", "r²SCAN+rVV10 potentials and edges of a bulk crystal in our DFT code, 2 runs (2 atoms): 5 s each on 16 vCPUs (AMD EPYC, Intel Xeon).", "HSE06 band edges of a bulk crystal in our DFT code, 2 runs (2 atoms): 6 to 9 s each on 16 vCPUs (AMD EPYC).", "r²SCAN+rVV10 relaxation of a slab in our DFT code, 3 runs (40 to 100 atoms): 33 to 230 s each on 16 vCPUs (AMD EPYC, Intel Xeon).", "r²SCAN+rVV10 single point of a slab in our DFT code, 3 runs (40 to 100 atoms): 25 to 166 s each on 16 vCPUs (AMD EPYC, Intel Xeon)."]}